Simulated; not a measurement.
{"property": "nucleation of a metal on a surface: a small cluster, flat against heaped", "metal": "Au", "atoms": 5, "substrate": "α-cristobalite SiO₂(101) with 4.9 single silanols per nm²", "series": ["Au clusters on α-cristobalite SiO₂(101) with 4.9 single silanols per nm², by the number of atoms", "Clusters of 5 atoms on α-cristobalite SiO₂(101) with 4.9 single silanols per nm², by the metal", "Clusters of 5 Au atoms, by the substrate"], "slab": "The slab was cut from the bulk crystal, with two sheets of tetrahedra. Its lowest layers are held at the bulk's places, and their cut bonds are capped with H. Its top was annealed with the learned potential PET-MAD-S 1.6, and r²SCAN+rVV10 then chose among several forms. Its cell has 112 atoms.", "method": "Plane-wave PAW DFT, with a dipole correction, a 2×2 k-mesh and 0.03 eV of Gaussian smearing, from which the energies are extrapolated to none. r²SCAN+rVV10 (cutoff 570 eV) chose the structures. PBEsol (510 eV) and rev-vdW-DF2 (510 eV) relaxed those again wherever they give a value, with no wider search. All are on r²SCAN+rVV10's lattice. In the DFT code each final energy had a search for lower electronic states with collinear spins, which doesn't try every magnetic order. There is no spin–orbit, zero-point or thermal term, and no vibrations were calculated. The free atom is in each method's lowest state, which needn't be the real atom's.", "search": "The learned potentials PET-MAD-S v1.6.0 and PET-OMat-S v1.0.0 (with D3) and a third one relaxed 530 random, grown and altered starts, and any that split or came within 4.3 Å of its periodic image was dropped. r²SCAN+rVV10 at 450 eV on a 1×1 k-mesh shifted off Γ began to relax 23 of their low structures, and went on with 8, of which 3 had the full settings. A potential also chose some of the relaxations' steps, but every structure here ends on DFT's own forces (at most 0.06 eV/Å, or 0.08 in the other relaxed methods).", "definitions": "A cluster is heaped if an atom sits on top of others, or stands over 1.2 Å above one and clearly further from the slab, so an upright one counts. Any other is called flat, and can be tilted, puckered or even three-dimensional. Either may be a saddle. One under which a bond of the slab has parted counts apart, as reacted. Reactions, alloying and defects weren't searched for. But for their difference, the energies are of the lower of flat and heaped, and a positive binding is a gain.", "known_errors": "This method missed our own marks against measurements. In r²SCAN+rVV10, dimers' binding on metals had a median error of 47% (0.09 eV; always guessing the measured median gives 34%), too strong in 6 of 14, with the right sign in 10 of 11 changes over 0.1 eV. Lone atoms' binding, nearly all on metals, had a median error of 26% (0.53 eV; always guessing the measured median gives 15%), too strong in 21 of 26, with the right sign in 48 of 62 changes over 0.1 eV. Whether the flat cluster of six is the lower gave the observed wetting in 50 of 59 pairs, and wrongly said 'wets' in 9 and 'does not wet' in 0, while guessing that metals alone are wetted gets 50. No nitride, silica or passivated face was among these. A search of twice the effort from another seed, on 25 random pairs of this sort, ended over 0.1 eV lower for 8 of 129 structures and as much higher for 1 (by at most 1.2 eV, or 11% of that one's binding against free atoms). It found 6 forms that the first hadn't, and missed 3. With a denser mesh (and a metal one layer thicker) or a wider sheet, the binding per atom of 12 clusters of four against free atoms moved by at most 0.09 eV (2%). Heaped less flat moved by at most 0.11 eV (10% of its mean size), but for one case whose new search missed the lowest heap, by 2.0 eV.", "doubts": ["Some of these results are doubtful; see the notes after them."], "energies_eV": {"heaped less flat, for the whole cluster (positive if flat is lower)": {"r²SCAN+rVV10": -0.1, "PBEsol": -0.05, "rev-vdW-DF2": -0.11}, "binding per atom, against lone adatoms": {"r²SCAN+rVV10": 1.65, "PBEsol": 1.7, "rev-vdW-DF2": 1.58}, "binding of the last atom, against a lone adatom": {"r²SCAN+rVV10": 1.79, "PBEsol": 1.79, "rev-vdW-DF2": 1.6}, "energy per atom over the bulk metal": {"r²SCAN+rVV10": 1.62, "PBEsol": 1.58, "rev-vdW-DF2": 1.43}, "binding per atom, against free atoms": {"r²SCAN+rVV10": 2.2, "PBEsol": 2.15, "rev-vdW-DF2": 1.94}, "binding against two clusters, of 3 and 2 atoms": {"r²SCAN+rVV10": 1.65, "PBEsol": 1.56, "rev-vdW-DF2": 1.4}}, "agreement_on_the_sign": {"heaped less flat, for the whole cluster (positive if flat is lower)": "too close to tell, as a value is within 0.05 eV of zero", "binding per atom, against lone adatoms": "all 3 methods agree"}, "structures_in_r²SCAN+rVV10": {"surface_cell_ang": [[12.86, 0.0], [-2.05, 12.69]], "flat": {"shape": "planar", "raised_atoms": 0, "distances_between_neighbours_ang": [2.59, 2.62, 2.63, 2.65, 2.67, 2.7, 2.74], "each_atom's_nearest_in_the_slab_ang": ["H 2.24", "O 2.45", "O 2.58", "H 2.42", "H 2.53, O 2.62, H 2.73, H 2.83"], "heights_over_the_clean_slab's_highest_atom_but_H_ang": [1.78, 1.18, 1.67, 1.92, 1.43], "largest_move_of_a_slab_atom_but_H_ang": 0.52, "bader_charge_e": 0.01, "atoms'_Hirshfeld_moments_muB": [0.2, 0.0, 0.2, 0.3, 0.1], "moment_of_the_cell_muB": 1.0, "highest_filled_and_lowest_empty_level_on_the_mesh_from_the_vacuum_eV": [-5.32, -4.68], "binding_within_the_cluster_lifted_off_and_frozen_eV": 9.34, "binding_of_that_frozen_cluster_to_the_slab_eV": 1.55, "distance_to_its_periodic_image_ang": 8.1, "atoms_from_its_middle_ang": ["Au -0.32 0.89 0.19", "Au -2.72 0.15 -0.42", "Au -0.86 -1.70 0.07", "Au 1.72 -0.94 0.33", "Au 2.18 1.60 -0.17"], "nearest_slab_atoms_ang": ["H 0.11 2.53 -1.28", "H 3.53 -0.53 -1.22", "O -4.94 -0.06 -1.43", "O -1.57 -3.52 -1.61", "O 3.97 3.00 -1.48", "H 4.68 2.39 -1.24", "H -5.41 -0.89 -1.26", "O 0.28 3.01 -2.12", "O -3.74 1.59 -2.94", "O -0.05 -1.72 -2.95", "H -1.32 -4.46 -1.57", "Si -1.31 -2.72 -3.02", "O 4.20 -0.39 -1.92"]}, "heaped": {"shape": "planar", "raised_atoms": 2, "distances_between_neighbours_ang": [2.57, 2.6, 2.63, 2.66, 2.68, 2.71, 2.71], "each_atom's_nearest_in_the_slab_ang": ["O 2.36", "H 3.13", "H 2.49", "H 2.43", "O 2.43"], "heights_over_the_clean_slab's_highest_atom_but_H_ang": [1.19, 2.93, 1.32, 2.91, 1.02], "largest_move_of_a_slab_atom_but_H_ang": 0.42, "bader_charge_e": -0.05, "atoms'_Hirshfeld_moments_muB": [0.1, 0.2, 0.2, 0.3, 0.1], "moment_of_the_cell_muB": 1.0, "highest_filled_and_lowest_empty_level_on_the_mesh_from_the_vacuum_eV": [-5.26, -4.6], "binding_within_the_cluster_lifted_off_and_frozen_eV": 9.38, "binding_of_that_frozen_cluster_to_the_slab_eV": 1.6, "distance_to_its_periodic_image_ang": 7.8, "atoms_from_its_middle_ang": ["Au 2.65 0.11 -0.68", "Au 1.16 -1.12 1.05", "Au 0.12 0.79 -0.56", "Au -1.49 -0.69 1.04", "Au -2.43 0.91 -0.86"], "nearest_slab_atoms_ang": ["O 4.42 0.54 -2.19", "O -4.69 0.81 -1.74", "H -1.06 -1.96 -0.99", "H 0.50 3.09 -1.44", "H 4.50 1.51 -2.12", "H -5.02 -0.09 -1.65", "O -3.39 2.46 -3.21", "O 0.34 -0.76 -3.21", "Si -4.63 1.44 -3.26", "O -2.26 -0.89 -3.64", "O 0.72 3.67 -2.19", "O -1.19 -2.48 -1.81"]}}, "lone_adatom": {"binding_against_the_free_atom_eV": {"r²SCAN+rVV10": 0.55, "PBEsol": 0.45, "rev-vdW-DF2": 0.37}, "in_r²SCAN+rVV10": {"each_atom's_nearest_in_the_slab_ang": ["H 2.28, O 2.34, H 2.49"], "heights_over_the_clean_slab's_highest_atom_but_H_ang": [1.41], "largest_move_of_a_slab_atom_but_H_ang": 0.49, "bader_charge_e": -0.01, "atoms'_Hirshfeld_moments_muB": [0.8], "moment_of_the_cell_muB": 1.0, "highest_filled_and_lowest_empty_level_on_the_mesh_from_the_vacuum_eV": [-6.17, -4.77]}}, "free_atom's_unpaired_electrons": {"r²SCAN+rVV10": 1.0, "PBEsol": 1.0, "rev-vdW-DF2": 1.0, "HSE06+D3(BJ)": 1.0}, "bulk_metal_cohesive_energy_eV": {"r²SCAN+rVV10": 3.82, "PBEsol": 3.73, "rev-vdW-DF2": 3.37}, "clean_slab_in_r²SCAN+rVV10": {"band_edges_from_the_vacuum_on_a_2x2_mesh_through_Gamma_eV": [-8.31, -1.59]}, "other_runs": "Those of the lone adatom, the clean slab and the other references are in this pair's record of two atoms, and each smaller cluster's in its own.", "notes_on_the_results": {"doubts": ["Under the heaped cluster of 4, a slab atom over 4.5 Å away moved by 1.0 Å, so its energy may include a change of the surface itself."]}, "run_times": ["relaxations with a learned potential, and not DFT, 5 runs (117 atoms): 1 to 46 s each on one shared H100.", "search for a cluster's structures on the learned potential PET-MAD-S v1.6.0 (117 atoms): 998 s on 8 vCPUs (AMD EPYC).", "search for a cluster's structures on the learned potential PET-OMat-S v1.0.0 (117 atoms): 1,350 s on 8 vCPUs (AMD EPYC).", "r²SCAN+rVV10 points of a first look at a cluster, in the DFT code, 13 runs (117 atoms): 81 to 620 s each on 8 vCPUs (AMD EPYC, Intel Xeon).", "r²SCAN+rVV10 points of a first look at a cluster (first steps chosen on PET-OMat-S v1.0.0, corrected to them), in the DFT code, 6 runs (117 atoms): 126 to 349 s each on 8 vCPUs (AMD EPYC, Intel Xeon).", "r²SCAN+rVV10 points of a first look at a cluster (first steps chosen on PET-MAD-S v1.6.0, corrected to them), in the DFT code, 4 runs (117 atoms): 124 to 304 s each on 8 vCPUs (AMD EPYC, Intel Xeon).", "r²SCAN+rVV10 points that relax a cluster (first steps chosen on PET-MAD-S v1.6.0, corrected to them), in the DFT code (117 atoms): 368 s on 8 vCPUs (Intel Xeon).", "r²SCAN+rVV10 points that relax a cluster, in the DFT code, 6 runs (117 atoms): 161 to 288 s each on 8 vCPUs (AMD EPYC, AMD EPYC 9755, Intel Xeon).", "r²SCAN+rVV10 points that relax a cluster (first steps chosen on PET-OMat-S v1.0.0, corrected to them), in the DFT code (117 atoms): 149 s on 8 vCPUs (AMD EPYC).", "r²SCAN+rVV10 points that relax a cluster, with the search for lower states (first steps chosen on PET-MAD-S v1.6.0, corrected to them), in the DFT code (117 atoms): 998 s on 16 vCPUs (Intel Xeon).", "r²SCAN+rVV10 points that relax a cluster, with the search for lower states, in the DFT code, 2 runs (117 atoms): 660 to 1,050 s each on 16 vCPUs (Intel Xeon).", "PBEsol points that relax a cluster, with the search for lower states (first steps chosen on PET-MAD-S v1.6.0, corrected to them), in the DFT code (117 atoms): 638 s on 16 vCPUs (Intel Xeon).", "rev-vdW-DF2 points that relax a cluster, with the search for lower states (first steps chosen on PET-MAD-S v1.6.0, corrected to them), in the DFT code (117 atoms): 711 s on 16 vCPUs (Intel Xeon).", "r²SCAN+rVV10 single points of a cluster lifted off its slab, with the search for lower states, in the DFT code, 2 runs (5 atoms): 163 to 241 s each on 8 vCPUs (AMD EPYC 9755).", "PBEsol points that relax a cluster, with the search for lower states, in the DFT code (117 atoms): 301 s on 16 vCPUs (AMD EPYC).", "rev-vdW-DF2 points that relax a cluster, with the search for lower states, in the DFT code (117 atoms): 369 s on 16 vCPUs (AMD EPYC)."]}